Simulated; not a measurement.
{"formula": "Ba6N3IBr2", "space_group": "P-3m1", "property": "orbital make-up of the electronic states", "method": {"name": "r²SCAN+rVV10, with Löwdin's projections of the states", "program": "our DFT code", "known_error": "In our tests on 61 crystals, our DFT code and VASP agreed within 0.05 eV on a centre and 1 point on a share nine times in ten, but another choice of orbitals often changes a share by 10 to 60% of itself, and typically moves a centre by 0.1 eV, or by 0.3 for an early metal's d and 0.7 for a metal's p."}, "notes": ["Our DFT code projects the states on free atoms' orbitals, made orthogonal by Löwdin's method, and our own script averages over energy, so counts and shares are approximate.", "A shell's centre is the mean energy of the middle 80% of its filled states, over all its element's atoms, and its marks are the means around their 10% and 90% points. Its count includes its share of the bonds, so a formally empty shell has one too.", "What a shell has below the lowest energy that is counted, as in the 2s bands of N, O and F, is left out, so its count can be short.", "Energies are from the valence-band top, and states are counted down to −12 eV, or −17 for Ba 5p. A shell may have gaps between its marks, so its centre is a mean and needn't be a level. Weight in a distant band can pull a mark far out, and the centre too.", "The shares of the highest filled and the lowest empty state are means over any states that are degenerate with them. Those within 0.3 eV can differ, since a flatter band nearby can outweigh that state.", "The rest of the states lies in shells that aren't named, such as most elements' outer s, or in no orbital, as between the atoms. Most metals' empty p shells aren't projected on, so their neighbours' counts and shares take in part of that weight.", "The empty d shell of Ba is projected on for the shares, and not for the counts.", "The d shell of Ba is wide enough to take in part of the neighbours' states, so its weight in the filled states can be too high.", "These states are calculated without spin–orbit coupling, which would split Ba 5p, Br 4p and I 5p.", "The remaining notes are on the crystal's structure and ground state.", "The gap in r²SCAN+rVV10 is typically 20 to 30% too narrow, by our tests."], "structure": {"cell": {"a": 4.133, "c": 24.019}, "sites": [["Ba", "2c", 0, 0, 0.2658], ["Ba", "2d", "1/3", "2/3", 0.0606], ["Ba", "2d", "1/3", "2/3", 0.6131], ["N", "1a", 0, 0, 0], ["N", "2d", "1/3", "2/3", 0.3263], ["I", "1b", 0, 0, 0.5], ["Br", "2d", "1/3", "2/3", 0.8368]], "relaxed_in": "r²SCAN+rVV10", "starting_structure": "a guess, made by putting other elements into another crystal's structure, and relaxing or resizing it with learned potentials"}, "values": {"filled_shells": {"Ba 5p": {"electrons_per_atom": 6.0, "centre_eV": -12.66, "lower_mark_eV": -13.7, "upper_mark_eV": -11.7}, "N 2p": {"electrons_per_atom": 4.8, "centre_eV": -0.51, "lower_mark_eV": -0.9, "upper_mark_eV": -0.2}, "I 5p": {"electrons_per_atom": 5.7, "centre_eV": -3.34, "lower_mark_eV": -4.1, "upper_mark_eV": -2.3}, "Br 4p": {"electrons_per_atom": 5.7, "centre_eV": -4.21, "lower_mark_eV": -4.7, "upper_mark_eV": -3.6}}, "shares_within_0.3_eV_of_the_valence_band_top_percent": {"N 2p": 73, "Ba 5d": 18, "Br 4p": 1, "I 5p": 1, "the rest": 8}, "shares_within_0.3_eV_of_the_conduction_band_bottom_percent": {"Ba 5d": 95, "N 2p": 1, "the rest": 4}, "shares_of_the_highest_filled_state_percent": {"N 2p": 77, "Ba 5d": 11, "Br 4p": 2, "I 5p": 1, "the rest": 9}, "shares_of_the_lowest_empty_state_percent": {"Ba 5d": 96, "the rest": 4}}, "ground_state": {"method": "r²SCAN+rVV10", "program": "our DFT code", "energy_above_hull_meV_per_atom": 1, "magnetic_order": "none"}, "notes_on_the_results": {"notes": ["The highest energy at which Ba 5p holds most of the states is −12.06 eV, and the next band begins 1.35 eV above that."]}, "run_times": {"this_property": ["Our DFT code, r²SCAN+rVV10 single point with density of states, 2 runs (12 atoms, 147 k-points, 768-point k-mesh for the density of states): 30 to 35 s each on 16 vCPUs (Intel Xeon).", "Of these, the runs added for the analysis of the shells (methods run: r²SCAN+rVV10) used 9.3 vCPU-minutes.", "Of these, the runs added for the analysis of the band edges (methods run: r²SCAN+rVV10) used 8.0 vCPU-minutes.", "A calculation may also rest on runs that weren't added for it."]}}